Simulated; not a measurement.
{"property": "how strain changes a point defect's energies", "host": "zinc-blende GaAs", "formula": "GaAs", "defect": "N on a site of As paired with an interstitial H", "symbol": "N_As–H_i", "method": "Plane-wave PAW DFT, in a supercell of 256 sites with one k-point away from Γ, Gaussian smearing of 0.01 eV and no symmetry, at 0 K and without vibrations, dispersion or spin–orbit coupling. Each charge starts from its own lowest site, structure and spin, which a search of many sites, rebonded shapes and random moves had found in r²SCAN and HSE06, without strain and with an older build. Other low shapes or spins were tried again here, and any that came lower was taken. HSE06 relaxed the atoms to 0.005 eV/Å without strain, and to 0.01 at each strain of the series. DD-r²SCAN and r²SCAN each moved the atoms again, without strain. Each method has its own lattice and elastic constants, and its cutoff's middle is 510 eV in HSE06, 570 eV in DD-r²SCAN and 570 eV in r²SCAN. DD-r²SCAN is a dielectric-dependent global hybrid on r²SCAN, whose 8.6% of exact exchange is the inverse of r²SCAN's optical permittivity. G₀W₀ gives only the slope of the host's gap, on r²SCAN's orbitals and lattice and among 6×6×6 k-points, and warned that its gap or screening isn't converged. Each relaxed cell was searched for lower electronic states, with an open shell's net spin held. A strained one starts from the unstrained structure and magnetic order, so another form may come lower under strain. Dipoles come from the stress less the perfect supercell's, averaged over the defect's own symmetry. Charged formation energies have Kumagai and Oba's correction, with r²SCAN's static permittivity and its slope in the strain. Their dipoles take the band edge's own slope, in place of the program's estimated offset.", "known_error": "Against measurements, and as a share of their mean size, HSE06 missed the volumes of 12 dopants in Si, Ge, GaAs and diamond by 20% on average, the pressure shifts of 16 levels in Si, Ge, GaAs and InP by 19%, and the traceless dipoles of 6 defects in Si and diamond by 26%, with every clear sign right. Most of those levels' shifts are largely the band's own. No other host was checked, and so no oxide or nitride.", "definitions": "Strain and stress are positive in tension. The conventional cell's a lies along x and its b in the plane of x and y, and tensors are listed as xx, yy, zz, yz, xz and xy. The elastic dipole is minus the formation energy's slope in the strain, with the atoms' chemical potentials fixed. The relaxation volume is that energy's slope in the pressure, where 1 Å³ is 6.24 meV/GPa. It's the crystal's change of volume at a fixed number of sites. An atom's listed neighbours are only its nearest, and may leave out bonds that are over about a tenth longer. A charged defect's values depend on where its electrons go, and have the Fermi level tied to the valence band's top unless they name the conduction band. Where a strain splits either edge, dipoles and slopes take its mean, while the series takes the highest valence state and the lowest conduction one. Under biaxial strain the crystal is a film on the named plane with a free face, and under uniaxial stress a bar along the named direction with free sides, both by linear elasticity. Slopes are for the printed orientation under each equivalent plane or direction. The series takes at each sign the one that lowers the energy most, as if the defect could turn. Each charge is oriented and turned by itself, so the difference of two charges' printed slopes needn't be a level's.", "notes": ["By the search it can also take the charge -1, at which it wasn't strained."], "host_crystal": {"space_group": "F-43m", "a_b_c_Å": {"HSE06": [5.683, 5.683, 5.683], "DD-r²SCAN": [5.658, 5.658, 5.658], "r²SCAN": [5.668, 5.668, 5.668]}, "volume_per_atom_Å3": {"HSE06": 22.95, "DD-r²SCAN": 22.64, "r²SCAN": 22.76}, "bulk_modulus_GPa": {"HSE06": 72, "DD-r²SCAN": 75, "r²SCAN": 72}, "elastic_constants_in_HSE06_GPa": {"C11": 117, "C12": 50, "C44": 60}, "band_gap_eV": {"HSE06": 1.29, "DD-r²SCAN": 1.4, "r²SCAN": 0.96}, "gap_under_pressure_meV_per_GPa": {"HSE06": 118.0, "DD-r²SCAN": 113.3, "r²SCAN": 110.7, "G₀W₀": 123.9}, "dipole_to_add_per_unit_charge_for_the_conduction_band_in_HSE06_eV": [8.5, 8.5, 8.5, 0.0, 0.0, 0.0]}, "states": [{"charge": 1, "net_spin_μB": 0, "structure_in_HSE06": {"point_group_within_0.04_Å": "3m", "in_words": "One H has 1 N at 1.02 Å, and lies 0.56 Å from a site of As, which in the perfect crystal has 4 neighbours at a mean 2.46 Å. One N has 1 H at 1.02 Å and 3 Ga at 2.07 Å, and lies 0.46 Å from a site of As, which in the perfect crystal has 4 neighbours at a mean 2.46 Å. The host's other largest moves are Ga by 0.66 Å, Ga by 0.30 Å, Ga by 0.30 Å and Ga by 0.30 Å.", "nearest_atoms_Å": ["H -0.29 0.29 -0.29", "N 0.29 -0.29 0.29", "Ga 1.37 -1.37 -1.11", "Ga -1.11 -1.37 1.37", "Ga 1.37 1.11 1.37", "Ga -1.77 1.77 -1.77"]}, "Bader_charges_and_volumes_in_HSE06": "H +0.31 e and 4.5 Å³; N -1.40 e and 16.5 Å³; the perfect host's As -0.81 e and 29.4 Å³; the perfect host's Ga +0.81 e and 16.5 Å³", "elastic_dipole_eV": {"HSE06": [-4.0, -4.0, -4.0, -3.8, 3.8, -3.8], "DD-r²SCAN": [-4.0, -4.0, -4.0, -3.8, 3.8, -3.8], "r²SCAN": [-3.9, -3.9, -3.9, -3.6, 3.6, -3.6]}, "relaxation_volume_Å3": {"HSE06": -9.0, "DD-r²SCAN": -8.6, "r²SCAN": -8.5}, "relaxation_volume_with_the_Fermi_level_at_the_conduction_band_Å3": {"HSE06": 9.9, "DD-r²SCAN": 9.5, "r²SCAN": 9.2}, "slopes_of_the_formation_energy": {"meV_per_%_of_biaxial_strain": {"(0 0 1), (0 1 0), (1 0 0)": {"HSE06": 46, "DD-r²SCAN": 46, "r²SCAN": 44}}, "meV_per_%_of_strain_under_uniaxial_stress": {"[1 1 0], [1 0 -1], [0 1 1]": {"HSE06": 62, "DD-r²SCAN": 61, "r²SCAN": 59}, "[1 -1 0], [0 1 -1], [1 0 1]": {"HSE06": -16, "DD-r²SCAN": -16, "r²SCAN": -15}}}}, {"charge": 0, "net_spin_μB": 1, "structure_in_HSE06": {"point_group_within_0.04_Å": "3m", "in_words": "One H has 1 N at 1.04 Å, and lies 0.48 Å from a site of As, which in the perfect crystal has 4 neighbours at a mean 2.46 Å. One N has 1 H at 1.04 Å and 3 Ga at 2.05 Å, and lies 0.56 Å from a site of As, which in the perfect crystal has 4 neighbours at a mean 2.46 Å. The host's other largest moves are Ga by 0.31 Å, Ga by 0.31 Å and Ga by 0.31 Å. The largest moments, in μB, are 0.36 on Ga.", "nearest_atoms_Å": ["H -0.30 0.30 -0.30", "N 0.30 -0.30 0.30", "Ga 1.32 -1.32 -1.15", "Ga -1.15 -1.32 1.32", "Ga 1.32 1.15 1.32", "Ga -1.57 1.57 -1.57"]}, "Bader_charges_and_volumes_in_HSE06": "H +0.30 e and 3.7 Å³; N -1.44 e and 16.0 Å³", "elastic_dipole_eV": {"HSE06": [-5.1, -5.1, -5.1, -4.6, 4.6, -4.6], "DD-r²SCAN": [-5.2, -5.2, -5.2, -4.7, 4.7, -4.7], "r²SCAN": [-4.9, -4.9, -4.9, -4.5, 4.5, -4.5]}, "relaxation_volume_Å3": {"HSE06": -11.3, "DD-r²SCAN": -11.1, "r²SCAN": -10.9}, "slopes_of_the_formation_energy": {"meV_per_%_of_biaxial_strain": {"(0 0 1), (0 1 0), (1 0 0)": {"HSE06": 58, "DD-r²SCAN": 59, "r²SCAN": 57}}, "meV_per_%_of_strain_under_uniaxial_stress": {"[1 1 0], [1 0 -1], [0 1 1]": {"HSE06": 75, "DD-r²SCAN": 76, "r²SCAN": 73}, "[1 -1 0], [0 1 -1], [1 0 1]": {"HSE06": -18, "DD-r²SCAN": -18, "r²SCAN": -18}}}}], "levels": [{"transition": "(+1/0)", "above_the_valence_band_eV": {"HSE06": 1.01, "DD-r²SCAN": 0.91, "r²SCAN": 0.71}, "growth_of_its_distance_from_the_valence_band_meV_per_GPa": {"HSE06": -14, "DD-r²SCAN": -15, "r²SCAN": -15}, "growth_of_its_distance_from_the_conduction_band_meV_per_GPa": {"HSE06": 132, "DD-r²SCAN": 128, "r²SCAN": 126}}], "agreement_of_the_methods": "Each of the defect's volumes and slopes has 3 methods. Of the 11 that aren't close to zero, they agree on every sign, and their range is a median 5% of the largest size. They agree on the order of the charges' volumes.", "series_in_HSE06": {"hydrostatic_pressure": {"volume_change_%": [-1.5, 0.0, 1.5], "pressure_GPa": [1.12, 0.0, -1.04], "band_gap_eV": [1.413, 1.285, 1.158], "charge_+1": {"change_in_formation_energy_meV": [-63, 0, 58], "the_same_at_the_conduction_band_meV": [65, 0, -69], "mean_distance_from_H_to_its_1_nearest_N_Å": [1.022, 1.022, 1.022], "mean_distance_from_N_to_its_1_nearest_H_Å": [1.022, 1.022, 1.022]}, "charge_0": {"change_in_formation_energy_meV": [-79, 0, 73], "mean_distance_from_H_to_its_1_nearest_N_Å": [1.038, 1.038, 1.037], "mean_distance_from_N_to_its_1_nearest_H_Å": [1.038, 1.038, 1.037]}, "(+1/0)_above_the_valence_band_eV": [0.993, 1.009, 1.024]}, "biaxial_strain_on_(0 0 1)_unless_another_is_named": {"strain_%": [-2.0, -1.0, 0.0, 1.0, 2.0], "stress_GPa": [-2.67, -1.29, 0.0, 1.2, 2.32], "volume_change_per_unit_strain": 1.15, "band_gap_eV": [1.393, 1.343, 1.285, 1.115, 0.947], "rise_of_the_valence_top_beyond_its_mean_slope_meV": [83, 39, 0, 72, 139], "what_spin–orbit_coupling_would_add_to_that_rise_meV": [1, 0, 0, -30, -49], "charge_+1": {"change_in_formation_energy_meV": [-36, -14, 0, 112, 209], "the_same_at_the_conduction_band_meV": [72, 44, 0, -58, -129], "mean_distance_from_H_to_its_1_nearest_N_Å": [1.022, 1.022, 1.022, 1.022, 1.023], "mean_distance_from_N_to_its_1_nearest_H_Å": [1.022, 1.022, 1.022, 1.022, 1.023]}, "charge_0": {"change_in_formation_energy_meV": [-141, -64, 0, 53, 96], "mean_distance_from_H_to_its_1_nearest_N_Å": [1.038, 1.038, 1.038, 1.037, 1.036], "mean_distance_from_N_to_its_1_nearest_H_Å": [1.038, 1.038, 1.038, 1.037, 1.036]}, "(+1/0)_above_the_valence_band_eV": [0.904, 0.958, 1.009, 0.95, 0.895]}, "uniaxial_stress_along_[1 1 0]_unless_another_is_named": {"strain_%": [-1.0, 0.0, 1.0], "stress_GPa": [-1.25, 0.0, 1.19], "volume_change_per_unit_strain": 0.56, "band_gap_eV": [1.271, 1.285, 1.201], "rise_of_the_valence_top_beyond_its_mean_slope_meV": [60, 0, 34], "what_spin–orbit_coupling_would_add_to_that_rise_meV": [-25, 0, -7], "charge_+1": {"direction": ["[1 1 0]", null, "[1 -1 0]"], "change_in_formation_energy_meV": [-4, 0, 13], "the_same_at_the_conduction_band_meV": [-18, 0, -71], "mean_distance_from_H_to_its_1_nearest_N_Å": [1.022, 1.022, 1.022], "mean_distance_from_N_to_its_1_nearest_H_Å": [1.022, 1.022, 1.022]}, "charge_0": {"direction": ["[1 1 0]", null, "[1 -1 0]"], "change_in_formation_energy_meV": [-77, 0, -22], "mean_distance_from_H_to_its_1_nearest_N_Å": [1.038, 1.038, 1.037], "mean_distance_from_N_to_its_1_nearest_H_Å": [1.038, 1.038, 1.037]}, "(+1/0)_above_the_valence_band_eV": [0.935, 1.009, 0.974]}}, "run_times": ["HSE06 relaxation and search for lower states of the perfect supercell, in the DFT code (256 atoms): 126 s on one H200.", "HSE06 relaxation and search for lower states, in the DFT code, 2 runs (257 atoms): 128 to 135 s each on one H200.", "HSE06 relaxations and searches for lower states under strain of the perfect supercell, in the DFT code (256 atoms): 252 s on one H100.", "HSE06 relaxations and searches for lower states under strain of the perfect supercell, in the DFT code, 3 runs (256 atoms): 242 to 459 s each on one H200.", "HSE06 relaxations and searches for lower states under strain, in the DFT code (257 atoms): 1,001 s on one H200.", "r²SCAN relaxation and search for lower states of the perfect supercell, in the DFT code (256 atoms): 332 s on 32 vCPUs (AMD EPYC).", "r²SCAN relaxation, in the DFT code, 2 runs (257 atoms): 427 to 1,434 s each on 32 vCPUs (Intel Xeon).", "HSE06 relaxations and searches for lower states under strain, in the DFT code (257 atoms): 1,002 s on one H100.", "DD-r²SCAN relaxation and search for lower states of the perfect supercell, in the DFT code (256 atoms): 180 s on one H100.", "DD-r²SCAN relaxation and search for lower states, in the DFT code, 2 runs (257 atoms): 154 to 167 s each on one H200.", "r²SCAN relaxation and search for lower states, in the DFT code, 2 runs (257 atoms): 1,059 to 1,173 s each on 32 vCPUs (Intel Xeon)."]}